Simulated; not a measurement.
{"material": "Fm-3m NiSi₂(111) on C2/c Bi₂Ti₄O₁₁(20-1)", "family": "metals on semiconductors and insulators", "design": {"substrate": "Bi2Ti4O11", "film": "NiSi2", "fit": 1}, "method": "One abrupt interface between two stoichiometric slabs in vacuum, at 0 K, with the film strained to the substrate. Indices are on the axes of each space group's standard setting. Each crystal was relaxed beforehand in r²SCAN+rVV10 in VASP. The learned potential PET-MAD ranked its faces and endings, and with D3 chose the arrangement, and but for magnetic metals and some other magnets set the film's thinning and inner displacements and each slab's far face, which DFT holds as they are. r²SCAN+rVV10 in our DFT code (PAW, 480 eV, dipole correction) relaxed up to 6 Å on each side of the interface, and the same atoms of each slab alone, for up to three pairs of endings. The values are those of the pair with the highest work of separation less the cost of its two cuts, which is the potential's less what the bare slabs gain in DFT. Band edges are those of the unstrained bulk crystals in HSE06, plus any spin–orbit shift from r²SCAN in VASP, lined up by the atoms' potentials in each slab's middle, and followed to the interface along any field there.", "check_against_measurements": {"summary": "The barriers were compared with published measurements on 249 pairs, whatever face was measured and with a pair's two barriers related by its measured gap, and were 0.45 eV off for electrons and 0.53 for holes (root mean square), with the largest misses on wide gaps. Their differences between two substrates under one metal beat predicting none, though for electrons only narrowly without the gaps of over 5 eV, but those between two metals on one substrate didn't: they were 0.44 eV off against 0.38, though 70% of those measured at 0.2 eV or more had the right sign. The works were compared with those of 62 pairs, mostly from liquid drops on ceramics or glass and then raised by 28% (the median by which the solid metals' calculated surface energies exceed their liquids' measured surface tensions), and were 0.76 J/m² too high on average, most of all on nitrides, SiC and diamond, and their differences were worse than predicting none (1.04 against 0.54 J/m²). The dipole is unchecked. Where two metals' barriers were calculated to differ by 0.65 eV or more, the measured difference was typically a third of that, so a ranking of metals is the calculation's, and may not hold in real contacts. The 25 electron barriers that were calculated at 0.6 eV or less, with 1.5 eV or more for holes, were 0.5 eV too low on average. About a fifth of the library was added after this comparison: most of its magnets, ordered alloys and semimetals, every crystal of over 24 atoms, and those with Pr, Nd or a noble gas. Eleven electron barriers with those metals, seven of them Cr's, were then 0.77 eV off, or 0.43 without Cr on BN, which was 2.2 eV too low. Three more were stopped unfinished.", "properties": {"electron barrier": {"bar": "missed, with an error in a change of substrate of 0.63 eV, against a bar of 0.40 and 1.31 for predicting no change", "least_change_taken_as_resolved": "0.65 eV"}, "hole barrier": {"bar": "missed, with an error in a change of substrate of 0.80 eV, against a bar of 0.40 and 1.71 for predicting no change", "least_change_taken_as_resolved": "0.8 eV"}}, "failed": {"a barrier's change between two metals on one substrate": "an error of 0.44 eV, against a bar of 0.40 and 0.38 for predicting no change", "work of separation": "an error in a change of 1.04 J/m², against a bar of 0.45 and 0.54 for predicting no change"}}, "known_limit": "Against measurements of liquid metals on crystals with a gap, this method's works of separation did worse than predicting no change. They are those of ideal, clean faces, and can be many times the measured ones, above all on diamond, SiC and nitrides. Our DFT code often warns that a k-mesh, which is shifted off Γ, lacks the crystal's symmetry. For 107 bulk crystals with that warning, the HSE06 gaps were within 0.1 eV of VASP's. Its effect on the slabs is untested.", "warnings": ["Only those faces of Bi₂Ti₄O₁₁ that have small cells were tried, so it may have one of lower energy.", "Nothing tests how far the two crystals would react in time, or whether this interface could be grown. Other faces, endings or oxygen contents can give very different values."], "caution": "Some of these results are doubtful; see the notes after them.", "substrate": {"formula": "Bi2Ti4O11", "space_group": "C2/c", "lattice_lengths_A": [14.6, 3.801, 14.941], "face": "(20-1)", "cells_in_the_ending": 1, "outer_planes_before_relaxing": "O, BiTiO at 0.4 Å, O₂ at 1.3 Å, TiO₃ at 1.8 Å (the cut goes through a plane of BiTiO₂, and leaves it partly filled, with O)", "on_the_relaxed_bare_face": "each element's outermost atom lies at a depth of 0.0 Å for O, 0.5 Å for Ti and 0.6 Å for Bi", "hse06_gap_eV": 3.56, "r2scan_rvv10_gap_without_spin_orbit_coupling_eV": 2.52, "spin_orbit_coupling_included": true, "bare_ionisation_energy_eV": 6.91, "bare_electron_affinity_eV": 3.35}, "film": {"formula": "NiSi2", "space_group": "Fm-3m", "lattice_lengths_A": [5.375, 5.375, 5.375], "face": "(111)", "cells_in_the_ending": 1, "outer_planes_before_relaxing": "Si, Ni at 0.8 Å, Si at 1.6 Å", "on_the_relaxed_bare_face": "each element's outermost atom lies at a depth of 0.0 Å for Si and 0.7 Å for Ni", "note": "The lattice lengths are the unstrained crystal's, and the bare levels the strained film's.", "bare_work_function_eV": 4.63}, "fit": "5 cells of NiSi₂(111) on 1 of Bi₂Ti₄O₁₁(20-1), with [10-1] along [010], in 61.9 Å² and 162 atoms; the film is strained by +0.0% and −1.1% in the plane and +0.5% along its normal", "values": {"electron_barrier_eV": 0.55, "hole_barrier_eV": 3.01, "work_of_separation_J_per_m2": 1.02, "shortest_distance_across_A": 1.67, "interface_dipole_eV": 0.73}, "standard_errors": {}, "definitions": {"electron_barrier_eV": "The substrate's conduction edge less the Fermi level.", "hole_barrier_eV": "The Fermi level less the substrate's valence edge.", "work_of_separation_J_per_m2": "The energy to part the interface into two relaxed slabs, with the film still strained.", "shortest_distance_across_A": "The shortest distance between an atom of the substrate and one of the film.", "interface_dipole_eV": "How far joining raises the film's levels against the substrate's, from where a common vacuum level puts them."}, "search": ["the learned potential PET-MAD, with D3's dispersion, relaxed 32 placings, and has a work of separation of 1.19 J/m² for this one", "Bi₂Ti₄O₁₁ ends, before relaxing and in one cell of its face, in O, BiTiO at 0.4 Å, O₂ at 1.3 Å, TiO₃ at 1.8 Å (the cut goes through a plane of BiTiO₂, and leaves it partly filled, with O)", "NiSi₂ ends, before relaxing and in one cell of its face, in Si, Ni at 0.8 Å, Si at 1.6 Å"], "other_endings": [], "bonding": "shortest distance across 1.67 Å (Si–O, the film's atom first); contacts within 1.17 times their covalent radii and 0.7 Å of both atoms' shortest: Si–O 3.2 per nm² at 1.67–1.70 Å, Si–Bi 1.6 per nm² at 2.67 Å, Ni–Ti 1.6 per nm² at 3.11 Å", "structure": {"cell_A": [[3.801, 0.0, 0.0], [1.901, 16.271, 0.0], [0.0, 0.0, 46.08]], "symbols": "O Ti Bi O O O Ti O O O Ti O O O Bi Ti O O Ti Bi O O O Ti O O O Ti O O O Bi Ti O O Ti Bi O O O Ti O O O Ti O O O Bi Ti O O Ti Bi O O O Ti O O O Ti O O O Bi Ti O O Ti Bi O O O Ti O O O Ti O O O Bi Ti O O Ti Bi O O O Ti O O O Ti O O O Bi Ti O Si Ni Si Si Ni Si Si Ni Si Si Ni Si Si Ni Si Si Ni Si Si Ni Si Si Ni Si Si Ni Si Si Ni Si Si Ni Si Si Ni Si Si Ni Si Si Ni Si Si Ni Si Si Ni Si Si Ni Si Si Ni Si Si Ni Si Si Ni Si", "substrate_atoms": 102, "positions_from_the_learned_potential_A": [[1.03, 5.16, 6.54], [2.9, 5.37, 7.03], [3.11, 13.28, 7.09], [4.7, 14.86, 7.03], [4.75, 11.93, 7.59], [2.93, 7.04, 7.58], [4.75, 16.05, 8.4], [4.8, 8.87, 8.45], [2.92, 4.46, 8.6], [2.83, 15.91, 8.63], [2.76, 8.55, 8.68], [2.83, 1.64, 8.56], [2.88, 13.17, 9.19], [2.9, 10.26, 9.76], [4.85, 11.72, 9.68], [2.84, 2.99, 9.73], [4.74, 15.01, 10.01], [0.95, 2.99, 10.23], [2.85, 14.94, 10.4], [0.75, 6.05, 10.35], [2.84, 7.69, 10.32], [2.8, 4.9, 11.12], [0.94, 0.17, 11.4], [2.88, 9.4, 11.59], [2.86, 2.1, 11.62], [2.77, 13.77, 11.81], [4.76, 9.15, 11.79], [0.98, 1.96, 11.93], [2.86, 11.08, 12.28], [0.92, 6.4, 12.48], [1.0, 3.54, 13.15], [2.6, 5.13, 13.22], [2.85, 12.64, 13.23], [2.86, 8.26, 13.25], [4.74, 12.63, 13.65], [4.75, 8.25, 13.67], [5.01, 15.76, 13.68], [0.9, 1.07, 13.75], [2.88, 14.49, 14.42], [4.75, 9.76, 14.66], [0.92, 2.69, 14.95], [2.84, 11.71, 15.08], [1.04, 7.1, 15.12], [2.84, 2.5, 15.16], [4.72, 11.52, 15.3], [0.95, 4.45, 15.59], [4.78, 15.99, 15.83], [4.7, 13.14, 16.5], [3.11, 14.72, 16.56], [0.95, 5.96, 16.58], [0.94, 1.58, 16.6], [2.86, 5.95, 16.99], [2.85, 1.57, 17.01], [2.6, 9.08, 17.03], [4.8, 10.67, 17.1], [0.92, 7.81, 17.76], [2.85, 3.08, 18.01], [4.78, 12.29, 18.29], [0.96, 5.03, 18.43], [2.76, 0.43, 18.47], [2.86, 12.09, 18.51], [2.88, 4.84, 18.65], [4.75, 14.04, 18.93], [2.82, 9.31, 19.18], [2.9, 6.46, 19.84], [4.5, 8.05, 19.91], [4.75, 15.56, 19.93], [4.76, 11.17, 19.95], [2.84, 15.55, 20.34], [2.85, 11.16, 20.36], [1.21, 2.4, 20.38], [2.8, 3.99, 20.44], [2.88, 1.14, 21.11], [2.86, 12.68, 21.39], [2.85, 5.58, 21.63], [4.75, 14.66, 21.81], [2.91, 9.93, 21.73], [0.96, 5.4, 21.96], [2.82, 14.43, 21.97], [2.79, 7.32, 22.32], [1.0, 2.64, 22.52], [2.85, 16.13, 23.23], [3.0, 1.45, 23.21], [2.71, 8.87, 23.23], [2.89, 4.52, 23.37], [4.61, 8.82, 23.72], [0.99, 4.55, 23.81], [4.43, 11.93, 23.57], [2.97, 13.61, 23.81], [2.68, 10.75, 24.15], [0.86, 5.98, 24.96], [2.86, 15.21, 24.86], [2.69, 8.05, 25.13], [1.28, 3.24, 25.13], [4.95, 15.03, 25.22], [4.6, 7.74, 25.32], [1.31, 0.57, 25.89], [4.49, 11.84, 25.75], [4.43, 8.65, 27.02], [2.6, 10.83, 26.4], [1.48, 2.14, 26.54], [3.4, 2.43, 27.13], [3.89, 6.8, 39.54], [3.89, 4.62, 38.77], [1.99, 5.7, 38.04], [3.9, 4.63, 36.48], [1.99, 5.71, 35.68], [3.9, 6.79, 34.92], [2.02, 5.72, 33.37], [3.93, 6.79, 32.61], [3.88, 4.61, 31.83], [4.03, 6.78, 30.24], [3.9, 4.62, 29.56], [2.02, 5.69, 28.75], [1.99, 10.05, 39.54], [1.99, 7.88, 38.77], [3.89, 8.95, 38.04], [2.0, 7.88, 36.48], [3.89, 8.96, 35.68], [1.99, 10.04, 34.92], [3.92, 8.97, 33.36], [2.01, 10.04, 32.61], [2.04, 7.88, 31.82], [2.03, 10.04, 30.21], [2.18, 7.86, 29.58], [4.09, 8.83, 28.63], [3.89, 13.3, 39.54], [3.89, 11.13, 38.77], [1.99, 12.21, 38.04], [3.9, 11.14, 36.48], [1.99, 12.22, 35.68], [3.9, 13.29, 34.92], [1.99, 12.21, 33.35], [3.88, 13.28, 32.59], [3.92, 11.1, 31.79], [3.85, 13.29, 30.22], [3.94, 11.07, 29.52], [2.02, 12.23, 28.77], [0.09, 0.29, 39.54], [1.99, 14.38, 38.77], [3.89, 15.46, 38.04], [2.0, 14.39, 36.48], [3.89, 15.47, 35.68], [0.09, 0.28, 34.92], [3.86, 15.47, 33.35], [0.04, 0.28, 32.6], [1.98, 14.37, 31.81], [3.73, 0.28, 30.24], [1.93, 14.4, 29.52], [3.82, 15.49, 28.76], [1.99, 3.54, 39.54], [1.99, 1.37, 38.77], [3.89, 2.44, 38.04], [2.0, 1.37, 36.48], [3.89, 2.45, 35.68], [1.99, 3.53, 34.92], [3.88, 2.46, 33.37], [1.98, 3.54, 32.63], [1.93, 1.37, 31.81], [1.98, 3.59, 30.28], [1.78, 1.41, 29.54], [3.68, 2.46, 28.8]], "relaxed_positions_A": [[1.03, 5.16, 6.54], [2.9, 5.37, 7.03], [3.11, 13.28, 7.09], [4.7, 14.86, 7.03], [4.75, 11.93, 7.59], [2.93, 7.04, 7.58], [4.75, 16.05, 8.4], [4.8, 8.87, 8.45], [2.92, 4.46, 8.6], [2.83, 15.91, 8.63], [2.76, 8.55, 8.68], [2.83, 1.64, 8.56], [2.88, 13.17, 9.19], [2.9, 10.26, 9.76], [4.85, 11.72, 9.68], [2.84, 2.99, 9.73], [4.74, 15.01, 10.01], [0.95, 2.99, 10.23], [2.85, 14.94, 10.4], [0.75, 6.05, 10.35], [2.84, 7.69, 10.32], [2.8, 4.9, 11.12], [0.94, 0.17, 11.4], [2.88, 9.4, 11.59], [2.86, 2.1, 11.62], [2.77, 13.77, 11.81], [4.76, 9.15, 11.79], [0.98, 1.96, 11.93], [2.86, 11.08, 12.28], [0.92, 6.4, 12.48], [1.0, 3.54, 13.15], [2.6, 5.13, 13.22], [2.85, 12.64, 13.23], [2.86, 8.26, 13.25], [4.74, 12.63, 13.65], [4.75, 8.25, 13.67], [5.01, 15.76, 13.68], [0.9, 1.07, 13.75], [2.88, 14.49, 14.42], [4.75, 9.76, 14.66], [0.92, 2.69, 14.95], [2.84, 11.71, 15.08], [1.04, 7.1, 15.12], [2.84, 2.5, 15.16], [4.72, 11.52, 15.3], [0.95, 4.45, 15.59], [4.78, 15.99, 15.83], [4.7, 13.14, 16.5], [3.11, 14.72, 16.56], [0.95, 5.96, 16.58], [0.94, 1.58, 16.6], [2.86, 5.95, 16.99], [2.85, 1.57, 17.01], [2.6, 9.08, 17.03], [4.8, 10.67, 17.1], [0.92, 7.81, 17.76], [2.85, 3.08, 18.01], [4.78, 12.29, 18.29], [0.96, 5.03, 18.43], [2.76, 0.43, 18.47], [2.86, 12.09, 18.51], [2.88, 4.84, 18.65], [4.75, 14.04, 18.93], [2.82, 9.31, 19.18], [2.9, 6.46, 19.84], [4.5, 8.05, 19.91], [4.75, 15.56, 19.93], [4.76, 11.17, 19.95], [2.84, 15.55, 20.34], [2.85, 11.16, 20.36], [1.21, 2.4, 20.38], [2.8, 3.99, 20.44], [2.88, 1.14, 21.11], [2.85, 12.69, 21.37], [2.85, 5.62, 21.67], [4.75, 14.66, 21.79], [2.92, 9.93, 21.7], [0.96, 5.4, 21.97], [2.83, 14.42, 22.0], [2.8, 7.33, 22.29], [0.99, 2.63, 22.5], [2.83, 16.12, 23.26], [3.02, 1.44, 23.22], [2.72, 8.91, 23.27], [2.89, 4.5, 23.36], [4.63, 8.84, 23.73], [0.99, 4.53, 23.8], [4.43, 11.9, 23.65], [2.96, 13.63, 23.8], [2.68, 10.72, 24.14], [0.87, 5.94, 24.94], [2.85, 15.2, 24.9], [2.7, 7.99, 25.08], [1.26, 3.18, 25.09], [4.94, 15.01, 25.24], [4.61, 7.71, 25.32], [1.32, 0.58, 25.89], [4.47, 11.89, 25.78], [4.47, 8.49, 27.01], [2.64, 10.93, 26.58], [1.48, 2.15, 26.54], [3.39, 2.47, 27.12], [3.89, 6.81, 39.6], [3.89, 4.63, 38.84], [1.99, 5.71, 38.11], [3.9, 4.64, 36.55], [1.99, 5.72, 35.74], [3.89, 6.8, 34.98], [2.03, 5.72, 33.43], [3.94, 6.79, 32.66], [3.89, 4.63, 31.87], [4.01, 6.79, 30.28], [3.9, 4.61, 29.6], [2.02, 5.69, 28.83], [1.99, 10.06, 39.6], [1.99, 7.88, 38.84], [3.89, 8.96, 38.11], [1.99, 7.89, 36.55], [3.89, 8.97, 35.74], [1.99, 10.05, 34.98], [3.92, 8.97, 33.41], [2.01, 10.04, 32.65], [2.05, 7.87, 31.84], [2.05, 10.02, 30.22], [2.14, 7.84, 29.59], [4.06, 8.83, 28.6], [3.89, 13.31, 39.6], [3.89, 11.14, 38.84], [1.99, 12.22, 38.11], [3.9, 11.15, 36.55], [1.99, 12.23, 35.74], [3.89, 13.3, 34.98], [1.98, 12.21, 33.41], [3.88, 13.28, 32.63], [3.92, 11.09, 31.79], [3.85, 13.28, 30.26], [3.96, 11.06, 29.52], [2.02, 12.27, 28.81], [0.09, 0.3, 39.6], [1.99, 14.39, 38.84], [3.89, 15.47, 38.11], [1.99, 14.4, 36.55], [3.89, 15.48, 35.74], [0.09, 0.29, 34.98], [3.85, 15.47, 33.41], [0.03, 0.29, 32.65], [1.97, 14.38, 31.86], [3.75, 0.3, 30.27], [1.94, 14.41, 29.59], [3.83, 15.48, 28.81], [1.99, 3.55, 39.6], [1.99, 1.38, 38.84], [3.89, 2.45, 38.11], [1.99, 1.38, 36.55], [3.89, 2.46, 35.74], [1.99, 3.54, 34.98], [3.89, 2.46, 33.43], [2.0, 3.54, 32.66], [1.92, 1.37, 31.83], [1.98, 3.57, 30.31], [1.8, 1.4, 29.54], [3.68, 2.46, 28.8]], "largest_force_eV_per_A": 0.053}, "notes_on_the_results": {"warnings": ["Bi₂Ti₄O₁₁'s bare levels, and so the dipole, are those of its partly filled plane, and may be far from a real surface's. So may the line-up, where the crystals hardly bond.", "The crystals have begun to react or mix, and the values include that. These atoms have lost at least half of their shortest bonds to their own crystal, and are bonded to the other: 1 O of Bi₂Ti₄O₁₁ (from Bi to Si)."]}, "run_times": ["structure search with the learned potential PET-MAD and D3 (162 atoms): 372 s on 16 vCPUs (Intel Xeon).", "r²SCAN+rVV10 potentials and edges of a bulk crystal in our DFT code (34 atoms): 15 s on 16 vCPUs (AMD EPYC).", "HSE06 band edges of a bulk crystal in our DFT code (34 atoms): 14 s on 60 vCPUs (AMD EPYC).", "r²SCAN+rVV10 relaxation of a slab in our DFT code, 3 runs (60 to 162 atoms): 138 to 1,013 s each on 16 vCPUs (Intel Xeon).", "r²SCAN+rVV10 single point of a slab in our DFT code, 3 runs (60 to 162 atoms): 49 to 433 s each on 16 vCPUs (Intel Xeon)."]}